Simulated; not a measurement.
{"formula": "Y8Ge5Bi", "space_group": "I-4", "property": "Bader charges", "method": {"name": "r²SCAN, with Bader's analysis of the density", "program": "our DFT code", "known_error": "In our tests on over 100 crystals, our DFT code's and VASP's mean charges of an element differed by 0.01 e in the median, and by about 0.3 e at most, in perchlorates, where our DFT code's match a calculation with all the electrons."}, "notes": ["A Bader charge is not an oxidation state: in a salt it's usually smaller, and in an alloy it also counts how the atoms share the space.", "Our own script averages the atoms' charges, and gives any maximum of the density on a bond between two like atoms of a non-metal or metalloid to those atoms.", "Electrons between the atoms, as in an electride, count as an atom's unless the density has a maximum there.", "The values leave out spin–orbit coupling."], "caution": "The crystal's structure or ground state is in some doubt; see the notes after the results.", "structure": {"cell": {"a": 8.983, "c": 8.86}, "sites": [["Y", "8g", 0.0643, 0.3109, 0.9346], ["Y", "8g", 0.0693, 0.1704, 0.3144], ["Ge", "2a", 0, 0, 0], ["Ge", "8g", 0.1301, 0.2502, 0.624], ["Bi", "2c", 0, 0.5, 0.25]], "relaxed_in": "r²SCAN", "starting_structure": "a guess, made by putting other elements into a known structure and scaling its cell"}, "values": {"mean_charges_e": {"Y": 1.59, "Ge": -2.18, "Bi": -1.8}, "mean_basin_volumes_Å3": {"Y": 17.4, "Ge": 35.5, "Bi": 40.8}}, "ground_state": {"method": "r²SCAN", "program": "our DFT code", "energy_above_hull_meV_per_atom": 26, "magnetic_order": "ferromagnetic", "kind_of_order_is_decided_in_this_method": false}, "notes_on_the_results": {"notes": ["The remaining notes are on the crystal's structure and ground state.", "The magnetic order is undecided, since no order with opposed spins was tried. DFT often gives a metal weak moments that the real one lacks, so this one's may not be real."]}, "run_times": {"this_property": ["Our DFT code, r²SCAN single point with Bader charges (14 atoms, 256 k-points, spin-polarised): 64 s on 16 vCPUs (AMD EPYC)."]}}